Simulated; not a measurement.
{"property": "segregation of a dopant, solute or vacancy to a planar fault", "host": "RuAl", "host_structure": "B2", "fault": "antiphase boundary on (1 1 2), with a shift of 1/2[1 1 -1]", "guest": "Cr on a site of Ru", "series": ["Guests on sites of Ru at the antiphase boundary on (1 1 2), with a shift of 1/2[1 1 -1] in B2 RuAl"], "definition": "A segregation energy is that of the cell with the guest at a site, less that with it at the reference, 11.6 Å from the fault's middle. A negative one means that the fault binds the guest. As the clean fault relaxed, its two sides moved 0.5 Å sideways from the ideal structure's.", "method": "r²SCAN, with plane waves and PAW, in a fixed periodic cell of 160 sites, in which the faults lie 24 Å apart and the guest 8.4 Å from its images. The learned potential PET-MAD, which knows no charge, relaxed 15 starts, with the guest or its neighbours pushed off each site. r²SCAN relaxed every atom, from each ideal site, keeping each start's symmetry. The plane waves faded out smoothly about a cutoff of 480 eV, with Gaussian smearing of 0.2 eV, and energies are taken to zero width. It was relaxed on 3×3×1 k-points, and its energy is on 9×7×2. The DFT code's search for lower electronic states ran on each final structure, on the coarser mesh, and included magnetic ones. PBEsol and RPBE repeated the main sites as single points on r²SCAN's structures, at 390 and 390 eV. The structures were scaled by 0.998 for PBEsol and 1.013 for RPBE, which brings the pure host to that functional's own volume. There is no spin–orbit coupling, and no vibration or temperature. Neighbours are listed out to 3.15 Å, or to 1.22 times the nearest one's distance if that is more.", "known_errors": "These segregation energies haven't been checked against measurements. Wider or longer cells, or denser k-meshes, moved the energies of ten substitutional solutes in nonmagnetic elemental metals by 0.005 eV (5%) on average, and at most by 0.02. Larger cells weren't tried in compounds. A search with three times the starts and no symmetry changed one of 13 cases drawn at random, none of them an interstitial, by over 0.01 eV. That was Ni in TiN, by 0.06, which can leave its site in several directions. A metal's expansion is an estimate, corrected by the finer mesh's stress and a guessed stiffness, and can differ by 0.05 Å from its relaxed structure's.", "doubts": ["Some of these results are doubtful; see the notes after them."], "segregation_energy_on_the_site_nearest_the_fault's_middle_eV": {"r2SCAN": -0.49, "PBEsol": -0.807, "RPBE": -0.622}, "agreement": "The methods agree on the sign. They span 0.317, or 50% of their mean size.", "sites": [{"height_ang": -0.59, "segregation_energy_eV": {"r2SCAN": -0.49, "PBEsol": -0.807, "RPBE": -0.622}, "r2SCAN": {"without_the_guest": {"neighbours_ang": "2 Ru at 2.499, 1 Al at 2.580, 1 Al at 2.591, 1 Al at 2.643, 2 Al at 2.650, 1 Ru at 2.697, 2 Ru at 2.894, 1 Al at 2.903, 1 Ru at 2.975", "bader_charge_e": -1.26}, "neighbours_ang": "2 Ru at 2.444, 1 Ru at 2.608, 1 Al at 2.631, 1 Al at 2.645, 2 Al at 2.697, 1 Al at 2.751, 1 Al at 2.841, 2 Ru at 2.948, 1 Ru at 2.968", "move_off_the_site_ang": 0.1, "bader_charge_e": 0.46, "moment_muB": 2.4, "segregation_on_the_coarser_mesh_eV": -0.478}}, {"height_ang": -1.69, "segregation_energy_eV": {"r2SCAN": 0.255, "PBEsol": 0.171, "RPBE": 0.212}, "r2SCAN": {"without_the_guest": {"neighbours_ang": "2 Al at 2.511, 1 Al at 2.589, 1 Al at 2.594, 2 Al at 2.648, 1 Ru at 2.697, 1 Al at 2.722, 1 Al at 2.814, 2 Ru at 2.894, 1 Ru at 3.060, 2 Ru at 3.076", "bader_charge_e": -2.3}, "neighbours_ang": "1 Al at 2.598, 2 Al at 2.610, 1 Ru at 2.649, 2 Al at 2.667, 1 Al at 2.708, 1 Al at 2.742, 2 Ru at 2.858, 1 Ru at 2.902, 1 Al at 3.001, 2 Ru at 3.025", "move_off_the_site_ang": 0.11, "bader_charge_e": 0.21, "moment_muB": 2.95, "segregation_on_the_coarser_mesh_eV": 0.265}}, {"height_ang": -3.02, "segregation_energy_eV": {"r2SCAN": 0.233}, "r2SCAN": {"without_the_guest": {"neighbours_ang": "1 Al at 2.486, 2 Al at 2.516, 1 Al at 2.580, 3 Al at 2.590, 1 Al at 2.602, 1 Ru at 2.975, 2 Ru at 2.997, 1 Ru at 3.002, 2 Ru at 3.076", "bader_charge_e": -2.39}, "neighbours_ang": "2 Al at 2.586, 1 Al at 2.591, 2 Al at 2.641, 2 Al at 2.648, 1 Al at 2.657, 3 Ru at 2.913, 1 Ru at 2.946, 2 Ru at 3.055", "move_off_the_site_ang": 0.04, "bader_charge_e": 0.13, "moment_muB": 2.97, "segregation_on_the_coarser_mesh_eV": 0.242}}, {"height_ang": -10.35, "segregation_energy_eV": {"r2SCAN": -0.004}, "r2SCAN": {"without_the_guest": {"neighbours_ang": "8 Al at 2.583, 6 Ru at 2.983", "bader_charge_e": -2.12}, "neighbours_ang": "2 Al at 2.647, 5 Al at 2.658, 1 Al at 2.662, 4 Ru at 2.925, 2 Ru at 2.931", "move_off_the_site_ang": 0.0, "bader_charge_e": 0.24, "moment_muB": 3.12, "segregation_on_the_coarser_mesh_eV": -0.002}}, {"height_ang": -11.57, "role": "the reference", "stands_at_eV": 0.0, "r2SCAN": {"without_the_guest": {"neighbours_ang": "8 Al at 2.583, 6 Ru at 2.983", "bader_charge_e": -2.12}, "neighbours_ang": "2 Al at 2.647, 4 Al at 2.657, 2 Al at 2.663, 2 Ru at 2.925, 4 Ru at 2.930", "move_off_the_site_ang": 0.0, "bader_charge_e": 0.24, "moment_muB": 3.12}}], "relaxation_volume_at_the_reference_from_the_cell's_pressure_r2SCAN_ang3": 2.2, "clean_fault_r2SCAN": {"energy_mJ_per_m2": 942, "expansion_along_the_normal_ang": 0.1, "volume_for_each_site_ang3": 13.33}, "perfect_crystal_r2SCAN": {"space_group": "Pm-3m (221)", "unstrained_cell_to_which_the_indices_refer": {"a_ang": 2.983, "b_ang": 2.983, "c_ang": 2.983, "alpha": 90.0, "beta": 90.0, "gamma": 90.0}, "bulk_modulus_at_fixed_shape_and_sites_GPa": 220}, "structures_r2SCAN": {"about": "The atoms are those nearest the guest, in Å from it, with z along the fault's normal.", "cell_ang": [[8.438, 0.0, 0.0], [0.0, 10.334, 0.0], [0.0, -1.344, 24.459]], "at_a_height_of_-0.59_ang": ["Cr 0.000 0.000 0.000", "Ru 2.095 0.444 1.178", "Ru -2.095 0.444 1.178", "Ru 0.000 -1.241 2.294", "Al 0.000 2.622 -0.208", "Al 0.000 -2.640 -0.166", "Al 2.129 -0.898 -1.391", "Al -2.129 -0.898 -1.391", "Al 0.000 0.923 -2.592", "Al 0.000 1.354 2.498", "Ru 2.101 1.684 -1.199", "Ru -2.101 1.684 -1.199", "Ru 0.000 -1.660 -2.460", "Al 2.106 -2.133 1.288", "Al -2.106 -2.133 1.288", "Al 2.101 3.024 1.294", "Al -2.101 3.024 1.294", "Ru 4.219 0.040 -0.103", "Ru 2.117 -3.484 -1.194", "Ru -2.117 -3.484 -1.194", "Al 2.106 -0.443 3.676", "Al -2.106 -0.443 3.676", "Ru 0.000 3.492 -2.531", "Ru 2.106 0.046 -3.765", "Ru -2.106 0.046 -3.765", "Al 0.000 -3.813 2.503", "Ru 0.000 3.950 2.304", "Ru 2.106 2.146 3.623", "Ru -2.106 2.146 3.623"], "at_the_reference": ["Cr 0.000 0.000 0.000", "Al 0.000 2.647 -0.003", "Al 0.000 -2.648 0.000", "Al -2.170 0.887 1.249", "Al 2.170 0.887 1.249", "Al -2.170 -0.884 -1.253", "Al 2.170 -0.884 -1.253", "Al 0.000 -0.890 2.510", "Al 0.000 0.891 -2.509", "Ru 0.000 1.687 2.388", "Ru 0.000 -1.685 -2.391", "Ru -2.070 -1.691 1.197", "Ru 2.070 -1.691 1.197", "Ru -2.070 1.693 -1.200", "Ru 2.070 1.693 -1.200", "Ru 4.219 -0.001 0.000", "Ru -2.113 0.003 3.657", "Ru 2.113 0.003 3.657", "Ru -2.112 -3.448 -1.222", "Ru 2.112 -3.448 -1.222", "Ru -2.113 3.452 1.219", "Ru 2.113 3.452 1.219", "Ru 0.000 -3.453 2.440", "Ru -2.114 0.002 -3.661", "Ru 2.114 0.002 -3.661", "Ru 0.000 3.454 -2.442"]}, "notes_on_the_results": {"doubts": ["In PBEsol the largest moments at the main sites are 2.57, 1.38 and 2.34 μB, unlike r²SCAN's, so its energies are of another magnetic state."]}, "run_times": ["r²SCAN relaxation of the perfect crystal, in the DFT code (2 atoms): 15 s on 8 vCPUs (AMD EPYC).", "a search of a boundary's structures on the learned potential PET-MAD (40 atoms): 31 s on 16 vCPUs (Intel Xeon).", "r²SCAN relaxation of a fault, with single points of it and of the perfect crystal, in the DFT code (40 atoms): 887 s on 16 vCPUs (AMD EPYC).", "a search of a guest's sites and forms on the learned potential PET-MAD (160 atoms): 46 s on 16 vCPUs (Intel Xeon).", "r²SCAN runs of the wide cell without a guest, in the DFT code, 2 runs (160 atoms): 278 to 347 s each on 16 vCPUs (AMD EPYC, Intel Xeon 6975P-C).", "r²SCAN relaxation and single point of a guest at one site, in the DFT code, 5 runs (160 atoms): 737 to 1,720 s each on 32 vCPUs (AMD EPYC, AMD EPYC 9755, Intel Xeon).", "PBEsol search for the perfect crystal's volume, in the DFT code (2 atoms): 6 s on 8 vCPUs (AMD EPYC).", "PBEsol single points on r²SCAN's structures, in the DFT code, 3 runs (160 atoms): 27 to 30 s each on one H100.", "RPBE search for the perfect crystal's volume, in the DFT code (2 atoms): 9 s on 8 vCPUs (AMD EPYC).", "RPBE single points on r²SCAN's structures, in the DFT code, 3 runs (160 atoms): 29 to 34 s each on one H100."]}